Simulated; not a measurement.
{"formula": "SrRh2Al8", "space_group": "Pbam", "property": "Bader charges", "method": {"name": "r²SCAN, with Bader's analysis of the density", "program": "our DFT code", "known_error": "In our tests on over 100 crystals, our DFT code's and VASP's mean charges of an element differed by 0.01 e in the median, and by about 0.3 e at most, in perchlorates, where our DFT code's match a calculation with all the electrons."}, "notes": ["Sites are numbered by element in the order of the structure's list, and are given only where an element's atoms differ by 0.05 e or more.", "A Bader charge is not an oxidation state: in a salt it's usually smaller, and in an alloy it also counts how the atoms share the space.", "Our own script averages the atoms' charges, and gives any maximum of the density on a bond between two like atoms of a non-metal or metalloid to those atoms.", "Electrons between the atoms, as in an electride, count as an atom's unless the density has a maximum there."], "structure": {"cell": {"a": 12.679, "b": 14.768, "c": 4.132}, "sites": [["Sr", "4g", 0.1591, 0.1813, 0], ["Rh", "4g", 0.0347, 0.5957, 0], ["Rh", "4g", 0.1525, 0.9035, 0], ["Al", "2a", 0, 0, 0], ["Al", "2d", 0, 0.5, 0.5], ["Al", "4g", 0.0961, 0.7478, 0], ["Al", "4g", 0.1597, 0.4568, 0], ["Al", "4h", 0.0271, 0.8679, 0.5], ["Al", "4h", 0.047, 0.3187, 0.5], ["Al", "4h", 0.1603, 0.6204, 0.5], ["Al", "4h", 0.1694, 0.009, 0.5], ["Al", "4h", 0.2382, 0.8269, 0.5]], "relaxed_in": "r²SCAN", "starting_structure": "a guess, made by putting other elements into another crystal's structure, and relaxing or resizing it with learned potentials"}, "values": {"mean_charges_e": {"Sr": 1.23, "Rh": -4.67, "Al": 1.01}, "charges_of_unlike_sites_e": {"Rh1": -4.36, "Rh2": -4.99, "Al1": 1.41, "Al2": 1.74, "Al3": 1.44, "Al4": 1.59, "Al5": 0.58, "Al6": 0.74, "Al7": 0.64, "Al8": 0.8, "Al9": 0.76}, "mean_basin_volumes_Å3": {"Sr": 18.2, "Rh": 36.5, "Al": 12.8}}, "ground_state": {"method": "r²SCAN", "program": "our DFT code", "energy_above_hull_meV_per_atom": 0, "magnetic_order": "none"}, "run_times": {"this_property": ["Our DFT code, r²SCAN single point with Bader charges (44 atoms, 120 k-points): 71 s on 16 vCPUs (AMD EPYC)."]}}